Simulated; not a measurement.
{"formula": "Ni6Ga8Si", "space_group": "R-3", "property": "plasma frequency and Fermi velocity", "method": {"name": "r²SCAN", "program": "The DFT code and BoltzTraP2 26.3.1", "known_error": "In our tests on 28 metals, its plasma frequencies missed the measured ones by 13% in the median and were mostly too high, most of all in the magnets Fe and FeSn, at 1.7 and 2.6 times the measured."}, "notes": ["BoltzTraP2 interpolated the bands from 4512 irreducible k-points. The sums over the Fermi surface are at 300 K, without spin–orbit coupling. The plasma frequency is Drude's, unscreened. All electrons are taken to have one mean free path λ, which isn't calculated. Correlations that make electrons heavier are left out."], "values": {"plasma_frequency_eV": 5.13, "rms_fermi_velocity_1e5_m_per_s": 7.3, "resistivity_times_mean_free_path_1e-16_ohm_m2": 14.7, "lowest_plasma_frequency_eV": 4.2, "highest_plasma_frequency_eV": 5.53, "resistivity_times_mean_free_path_along_best_axis_1e-16_ohm_m2": 13.2, "resistivity_times_mean_free_path_along_worst_axis_1e-16_ohm_m2": 19.2}, "structure": {"cell": {"a": 6.904, "c": 14.599}, "sites": [["Ni", "18f", -0.0007, 0.3235, 0.9531], ["Ga", "6c", 0, 0, 0.3334], ["Ga", "18f", 0.0009, 0.6646, 0.8797], ["Si", "3a", 0, 0, 0]], "relaxed_in": "r²SCAN", "starting_structure": "a guess, made by putting other elements into another crystal's structure, and relaxing or resizing it with learned potentials"}, "ground_state": {"method": "r²SCAN", "program": "dft", "energy_above_hull_meV_per_atom": 0, "magnetic_order": "none"}, "notes_on_the_results": {"notes": ["The plasma frequency is 5.53 eV in the ab plane and 4.20 along c, with a root mean square of 5.13. On their own k-mesh, these sums have 0.25 states per eV and atom at the Fermi level.", "The resistivity times λ is 13.2 × 10⁻¹⁶ Ω m² in the ab plane and 19.2 along c, with a harmonic mean of 14.7."]}, "run_times": {"this_property": ["r²SCAN single point with band energies, 14 runs (15 atoms, 7×7×7 k-mesh): from 17 s (bands at 86 k-points) to 47 s (bands at 902 k-points) on 16 vCPUs (AMD EPYC), summing to 8.9 min.", "BoltzTraP2, band interpolation and Boltzmann transport, 4 runs (15 atoms, 5 bands): from 6 s (86 irreducible k-points) to 16 s (1,551 irreducible k-points) on 4 vCPUs (AMD EPYC), summing to 38 s.", "BoltzTraP2, band interpolation and Boltzmann transport (15 atoms, 5 bands, 4,512 irreducible k-points): 68 s on 32 vCPUs (AMD EPYC).", "Together these used 3.0 vCPU-hours."]}}